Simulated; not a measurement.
{"material": "Immm Li₂PdO₂(001) on Fm-3m BaO(100)", "family": "junctions of semiconductors and insulators", "design": {"substrate": "BaO", "film": "Li2PdO2", "fit": 1}, "method": "One abrupt interface between two stoichiometric slabs in vacuum, at 0 K, with the film strained to the substrate. Indices are on the axes of each space group's standard setting. Each crystal was relaxed beforehand in r²SCAN+rVV10 in VASP. The learned potential PET-MAD ranked its faces and endings, and with D3 chose the arrangement, and but for magnetic metals and some other magnets set the film's thinning and inner displacements and each slab's far face, which DFT holds as they are. r²SCAN+rVV10 in our DFT code (PAW, 480 eV, dipole correction) relaxed up to 6 Å on each side of the interface, and the same atoms of each slab alone, for up to three pairs of endings. The values are those of the pair with the highest work of separation less the cost of its two cuts, which is the potential's less what the bare slabs gain in DFT. Band edges are those of the unstrained bulk crystals in HSE06, plus any spin–orbit shift from r²SCAN in VASP, lined up by the atoms' potentials in each slab's middle, and followed to the interface along any field there.", "check_against_measurements": {"summary": "The valence offsets were compared with published measurements on 103 pairs, whatever face was measured, and the conduction offsets on 40, many of them derived from measured gaps. They were 0.91 and 0.93 eV off (root mean square). Half of the valence offsets were within 0.38 eV, but 19 missed by over 1 eV, and the worst by 3.9 eV. Sorted afterwards, those with a face that is said to be made neutral by a partly filled plane, or with a warning of a field, did no better than predicting no change, and those with a gap of over 6 eV were about 1.2 eV off. The work and the dipole are unchecked. About a fifth of the library was added after this comparison: most of its magnets, ordered alloys and semimetals, every crystal of over 24 atoms, and those with Pr, Nd or a noble gas.", "properties": {"valence offset": {"bar": "missed, with a mean error in a change of 0.92 eV, against a bar of 0.35 and 1.76 for predicting no change", "least_change_taken_as_resolved": "0.95 eV"}, "conduction offset": {"bar": "missed, with a mean error in a change of 0.70 eV, against a bar of 0.35 and 1.42 for predicting no change", "least_change_taken_as_resolved": "0.95 eV"}}}, "known_limit": "Our DFT code often warns that a k-mesh, which is shifted off Γ, lacks the crystal's symmetry. For 107 bulk crystals with that warning, the HSE06 gaps were within 0.1 eV of VASP's. Its effect on the slabs is untested.", "warnings": ["Nothing tests how far the two crystals would react in time, or whether this interface could be grown. Other faces, endings or oxygen contents can give very different values."], "substrate": {"formula": "BaO", "space_group": "Fm-3m", "lattice_lengths_A": [5.516, 5.516, 5.516], "face": "(100)", "cells_in_the_ending": 1, "outer_planes_before_relaxing": "BaO, BaO at 2.8 Å", "on_the_relaxed_bare_face": "each element's outermost atom lies at a depth of 0.0 Å for Ba and 0.1 Å for O", "hse06_gap_eV": 3.23, "r2scan_rvv10_gap_without_spin_orbit_coupling_eV": 2.27, "spin_orbit_coupling_included": true, "bare_ionisation_energy_eV": 4.07, "bare_electron_affinity_eV": 0.84}, "film": {"formula": "Li2PdO2", "space_group": "Immm", "lattice_lengths_A": [2.988, 3.732, 9.159], "face": "(001)", "cells_in_the_ending": 1, "outer_planes_before_relaxing": "Li, O at 0.4 Å, Pd at 1.8 Å", "on_the_relaxed_bare_face": "each element's outermost atom lies at a depth of 0.0 Å for Li, 0.1 Å for O and 1.5 Å for Pd", "note": "The lattice lengths are the unstrained crystal's, and the bare levels the strained film's.", "hse06_gap_eV": 3.25, "r2scan_rvv10_gap_without_spin_orbit_coupling_eV": 1.61, "spin_orbit_coupling_included": true, "bare_ionisation_energy_eV": 5.31, "bare_electron_affinity_eV": 2.06}, "fit": "4 cells of Li₂PdO₂(001) on 3 of BaO(100), with [010] along [011], in 45.6 Å² and 142 atoms; the film is strained by +4.5% and −2.1% in the plane and −0.1% along its normal", "values": {"valence_offset_eV": -0.24, "conduction_offset_eV": -0.22, "work_of_separation_J_per_m2": 1.26, "shortest_distance_across_A": 1.91, "interface_dipole_eV": 1.0, "alignment": "staggered (type II), with the lower conduction edge in Li₂PdO₂ and the higher valence edge in BaO"}, "standard_errors": {}, "definitions": {"valence_offset_eV": "The film's valence edge less the substrate's.", "conduction_offset_eV": "The film's conduction edge less the substrate's.", "work_of_separation_J_per_m2": "The energy to part the interface into two relaxed slabs, with the film still strained.", "shortest_distance_across_A": "The shortest distance between an atom of the substrate and one of the film.", "interface_dipole_eV": "How far joining raises the film's levels against the substrate's, from where a common vacuum level puts them."}, "search": ["the learned potential PET-MAD, with D3's dispersion, relaxed 32 placings, and has a work of separation of 1.45 J/m² for this one", "BaO ends, before relaxing and in one cell of its face, in BaO, BaO at 2.8 Å", "Li₂PdO₂ ends, before relaxing and in one cell of its face, in Li, O at 0.4 Å, Pd at 1.8 Å"], "other_endings": [], "bonding": "shortest distance across 1.91 Å (Li–O, the film's atom first); contacts within 1.17 times their covalent radii and 0.7 Å of both atoms' shortest: Li–O 6.6 per nm² at 1.91–1.96 Å, O–Ba 11.0 per nm² at 2.57–3.01 Å", "structure": {"cell_A": [[3.901, 0.0, 0.0], [0.0, 11.702, 0.0], [0.0, 0.0, 53.76]], "symbols": "Ba O Ba O Ba O Ba O Ba O Ba O Ba O Ba O Ba O Ba O Ba O Ba O Ba O Ba O Ba O Ba O Ba O Ba O Ba O Ba O Ba O Li O Pd O Li Li O Pd O Li Li O Pd O Li Li O Pd O Li Li O Pd O Li Li O Pd O Li Li O Pd O Li Li O Pd O Li Li O Pd O Li Li O Pd O Li Li O Pd O Li Li O Pd O Li Li O Pd O Li Li O Pd O Li Li O Pd O Li Li O Pd O Li Li O Pd O Li Li O Pd O Li Li O Pd O Li Li O Pd O Li", "substrate_atoms": 42, "positions_from_the_learned_potential_A": [[3.9, 3.9, 6.85], [1.95, 1.94, 6.98], [1.95, 1.95, 9.58], [3.89, 3.9, 9.52], [-0.0, 3.9, 12.36], [1.95, 1.95, 12.36], [1.95, 1.95, 15.11], [-0.0, 3.9, 15.11], [-0.0, 3.9, 17.87], [1.95, 1.95, 17.87], [1.95, 1.97, 20.66], [0.0, 3.9, 20.62], [3.9, 11.7, 23.34], [1.96, 1.98, 23.39], [3.9, 7.8, 6.85], [1.95, 5.84, 6.98], [1.95, 5.85, 9.58], [3.89, 7.81, 9.52], [-0.0, 7.8, 12.36], [1.95, 5.85, 12.36], [1.95, 5.85, 15.11], [-0.0, 7.8, 15.11], [-0.0, 7.8, 17.87], [1.95, 5.85, 17.87], [1.95, 5.85, 20.62], [0.0, 7.81, 20.62], [0.0, 3.98, 23.41], [1.95, 5.85, 23.3], [3.9, 11.7, 6.85], [1.95, 9.74, 6.98], [1.95, 9.76, 9.58], [3.89, 0.0, 9.52], [-0.0, 11.7, 12.36], [1.95, 9.75, 12.36], [1.95, 9.75, 15.11], [-0.0, 11.7, 15.11], [0.0, -0.0, 17.87], [1.95, 9.75, 17.87], [1.95, 9.73, 20.66], [3.9, 0.0, 20.6], [0.0, 7.71, 23.39], [1.96, 9.72, 23.39], [1.9, 5.81, 46.91], [3.85, 5.81, 46.84], [3.85, 4.35, 45.47], [3.84, 5.81, 44.05], [1.89, 5.81, 43.61], [3.84, 4.35, 42.71], [1.89, 4.35, 42.29], [1.89, 5.81, 40.88], [1.89, 4.35, 39.48], [3.84, 4.35, 39.06], [1.89, 5.81, 38.13], [3.84, 5.81, 37.72], [3.84, 4.35, 36.31], [3.84, 5.81, 34.9], [1.89, 5.81, 34.48], [3.84, 7.27, 33.55], [1.89, 7.27, 33.14], [1.89, 5.81, 31.73], [1.89, 4.36, 30.32], [3.84, 4.38, 29.89], [1.89, 5.81, 28.94], [3.84, 5.81, 28.52], [3.87, 4.35, 27.11], [3.9, 5.81, 25.69], [1.95, 5.84, 25.27], [1.9, 8.73, 46.91], [3.85, 8.74, 46.84], [3.85, 7.27, 45.47], [3.84, 8.74, 44.05], [1.89, 8.74, 43.61], [3.84, 7.27, 42.71], [1.89, 7.27, 42.29], [1.89, 8.74, 40.88], [1.89, 7.27, 39.48], [3.84, 7.27, 39.06], [1.89, 8.74, 38.13], [3.84, 8.74, 37.72], [3.84, 7.27, 36.31], [3.84, 8.74, 34.9], [1.89, 8.74, 34.48], [3.84, 10.2, 33.55], [1.89, 10.2, 33.14], [1.89, 8.74, 31.73], [1.89, 7.27, 30.32], [3.84, 7.25, 29.89], [1.9, 8.7, 28.99], [3.84, 8.7, 28.57], [3.87, 7.27, 27.1], [0.01, 8.8, 25.78], [1.95, 9.22, 25.24], [1.9, 11.66, 46.91], [3.85, 11.66, 46.84], [3.85, 10.2, 45.47], [3.84, 11.66, 44.05], [1.89, 11.66, 43.61], [3.84, 10.2, 42.71], [1.89, 10.2, 42.29], [1.89, 11.66, 40.88], [1.89, 10.2, 39.48], [3.84, 10.2, 39.06], [1.89, 11.66, 38.13], [3.84, 11.66, 37.72], [3.84, 10.2, 36.31], [3.84, 11.66, 34.9], [1.89, 11.66, 34.48], [3.84, 1.42, 33.55], [1.89, 1.42, 33.14], [1.89, 11.66, 31.73], [1.89, 10.19, 30.32], [3.84, 10.17, 29.94], [1.9, 11.66, 29.09], [3.84, 11.66, 28.63], [3.88, 10.18, 27.22], [0.02, 11.66, 25.88], [1.96, 11.67, 26.17], [1.9, 2.88, 46.91], [3.85, 2.89, 46.84], [3.85, 1.42, 45.47], [3.84, 2.89, 44.05], [1.89, 2.88, 43.61], [3.84, 1.42, 42.71], [1.89, 1.42, 42.29], [1.89, 2.88, 40.88], [1.89, 1.42, 39.48], [3.84, 1.42, 39.06], [1.89, 2.88, 38.13], [3.84, 2.89, 37.72], [3.84, 1.42, 36.31], [3.84, 2.88, 34.9], [1.89, 2.89, 34.48], [3.84, 4.35, 33.55], [1.89, 4.35, 33.14], [1.89, 2.88, 31.73], [1.89, 1.43, 30.33], [3.84, 1.46, 29.94], [1.89, 2.92, 28.99], [3.84, 2.92, 28.57], [3.88, 1.44, 27.22], [0.0, 2.83, 25.78], [1.95, 2.44, 25.25]], "relaxed_positions_A": [[3.9, 3.9, 6.85], [1.95, 1.94, 6.98], [1.95, 1.95, 9.58], [3.89, 3.9, 9.52], [0.0, 3.9, 12.36], [1.95, 1.95, 12.36], [1.95, 1.95, 15.11], [0.0, 3.9, 15.11], [0.0, 3.9, 17.87], [1.95, 1.95, 17.87], [1.95, 1.96, 20.64], [-0.0, 3.9, 20.64], [3.9, 11.7, 23.31], [1.95, 1.97, 23.39], [3.9, 7.8, 6.85], [1.95, 5.84, 6.98], [1.95, 5.85, 9.58], [3.89, 7.81, 9.52], [0.0, 7.8, 12.36], [1.95, 5.85, 12.36], [1.95, 5.85, 15.11], [0.0, 7.8, 15.11], [0.0, 7.8, 17.87], [1.95, 5.85, 17.87], [1.95, 5.85, 20.61], [-0.0, 7.8, 20.64], [-0.0, 3.97, 23.4], [1.95, 5.85, 23.31], [3.9, 11.7, 6.85], [1.95, 9.74, 6.98], [1.95, 9.76, 9.58], [3.89, 0.0, 9.52], [0.0, 11.7, 12.36], [1.95, 9.75, 12.36], [1.95, 9.75, 15.11], [0.0, 11.7, 15.11], [0.0, 0.0, 17.87], [1.95, 9.75, 17.87], [1.95, 9.73, 20.64], [3.9, -0.0, 20.61], [-0.0, 7.72, 23.38], [1.95, 9.72, 23.4], [1.91, 5.81, 46.94], [3.86, 5.82, 46.87], [3.85, 4.35, 45.5], [3.85, 5.81, 44.08], [1.9, 5.81, 43.64], [3.85, 4.35, 42.74], [1.9, 4.35, 42.32], [1.9, 5.81, 40.91], [1.9, 4.35, 39.5], [3.85, 4.35, 39.09], [1.9, 5.81, 38.16], [3.85, 5.82, 37.74], [3.85, 4.35, 36.34], [3.85, 5.81, 34.93], [1.9, 5.81, 34.51], [3.85, 7.28, 33.58], [1.9, 7.28, 33.17], [1.9, 5.81, 31.76], [1.9, 4.36, 30.35], [3.85, 4.38, 29.91], [1.9, 5.81, 28.95], [3.85, 5.82, 28.55], [3.87, 4.36, 27.13], [3.89, 5.82, 25.72], [1.94, 5.84, 25.27], [1.91, 8.74, 46.94], [3.86, 8.74, 46.87], [3.85, 7.28, 45.5], [3.85, 8.74, 44.08], [1.9, 8.74, 43.64], [3.85, 7.28, 42.74], [1.9, 7.28, 42.32], [1.9, 8.74, 40.91], [1.9, 7.28, 39.5], [3.85, 7.28, 39.09], [1.9, 8.74, 38.16], [3.85, 8.74, 37.74], [3.85, 7.28, 36.34], [3.85, 8.74, 34.93], [1.9, 8.74, 34.51], [3.85, 10.2, 33.58], [1.9, 10.2, 33.17], [1.9, 8.74, 31.76], [1.9, 7.27, 30.35], [3.85, 7.25, 29.91], [1.9, 8.7, 29.0], [3.85, 8.71, 28.6], [3.87, 7.27, 27.13], [-0.0, 8.8, 25.8], [1.95, 9.22, 25.24], [1.91, 11.66, 46.94], [3.86, 11.67, 46.87], [3.85, 10.2, 45.5], [3.85, 11.67, 44.08], [1.9, 11.66, 43.64], [3.85, 10.2, 42.74], [1.9, 10.2, 42.32], [1.9, 11.67, 40.91], [1.9, 10.2, 39.5], [3.85, 10.2, 39.09], [1.9, 11.67, 38.16], [3.85, 11.67, 37.74], [3.85, 10.2, 36.34], [3.85, 11.66, 34.93], [1.9, 11.67, 34.51], [3.85, 1.43, 33.58], [1.9, 1.43, 33.17], [1.9, 11.67, 31.76], [1.9, 10.2, 30.35], [3.85, 10.17, 29.96], [1.9, 11.66, 29.1], [3.85, 11.67, 28.65], [3.88, 10.19, 27.24], [0.0, 11.67, 25.88], [1.95, 11.67, 26.11], [1.91, 2.88, 46.94], [3.86, 2.89, 46.87], [3.85, 1.43, 45.5], [3.85, 2.89, 44.08], [1.9, 2.89, 43.64], [3.85, 1.43, 42.74], [1.9, 1.43, 42.32], [1.9, 2.89, 40.91], [1.9, 1.43, 39.5], [3.85, 1.43, 39.09], [1.9, 2.89, 38.16], [3.85, 2.89, 37.74], [3.85, 1.43, 36.34], [3.85, 2.89, 34.93], [1.9, 2.89, 34.51], [3.85, 4.35, 33.58], [1.9, 4.35, 33.17], [1.9, 2.89, 31.76], [1.9, 1.43, 30.35], [3.85, 1.46, 29.96], [1.9, 2.93, 29.0], [3.85, 2.92, 28.6], [3.88, 1.44, 27.23], [-0.0, 2.84, 25.8], [1.95, 2.44, 25.25]], "largest_force_eV_per_A": 0.031}, "run_times": ["structure search with the learned potential PET-MAD and D3 (142 atoms): 297 s on 16 vCPUs (AMD EPYC).", "r²SCAN+rVV10 potentials and edges of a bulk crystal in our DFT code, 2 runs (2 to 5 atoms): 4 to 11 s each on 16 vCPUs (AMD EPYC, Intel Xeon).", "HSE06 band edges of a bulk crystal in our DFT code, 2 runs (2 to 5 atoms): 5 to 6 s each on 16 vCPUs (AMD EPYC).", "r²SCAN+rVV10 relaxation of a slab in our DFT code, 3 runs (42 to 142 atoms): 55 to 958 s each on 16 vCPUs (AMD EPYC, Intel Xeon).", "r²SCAN+rVV10 single point of a slab in our DFT code, 3 runs (42 to 142 atoms): 39 to 161 s each on 16 vCPUs (AMD EPYC, Intel Xeon)."]}